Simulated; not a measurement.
{"formula": "Cs3NiH5", "space_group": "P4/mbm", "property": "effective masses", "method": {"name": "r²SCAN without spin–orbit coupling or phonons, as the bare bands' conductivity masses, averaged over each edge's carriers at 300 K", "program": "The DFT code and BoltzTraP2 26.3.1"}, "notes": ["A carrier's mass is the harmonic mean over directions.", "The distance to the next band is the least at one k-point, among the states within 0.1 eV of the edge.", "Spin–orbit coupling splits a degenerate valence top, and can make the holes' density-of-states mass lighter.", "The remaining notes are on the crystal's structure and ground state.", "The gap in r²SCAN is typically 20 to 30% too narrow, by our tests."], "caution": "Some of these results are doubtful; see the notes after them.", "values": {"electron_mass_mₑ": 0.87, "electron_masses_by_direction_mₑ": {"in the ab plane": 0.99, "along c": 0.7}, "electron_density_of_states_mass_mₑ": 1.5, "effective_density_of_conduction_states_at_300_K_per_cm3": 4.7e+19, "conduction_bottom_at": "M", "distance_to_the_next_conduction_band_eV": 0.0, "hole_mass_mₑ": 12, "hole_masses_by_direction_mₑ": {"in the ab plane": 15, "along c": 8.6}, "hole_density_of_states_mass_mₑ": 12, "effective_density_of_valence_states_at_300_K_per_cm3": 1e+21, "valence_top_at": "A", "distance_to_the_next_valence_band_eV": 0.0}, "structure": {"cell": {"a": 8.05, "c": 6.176}, "sites": [["Cs", "2a", 0, 0, 0], ["Cs", "4h", 0.1817, 0.6817, 0.5], ["Ni", "2d", 0, 0.5, 0], ["H", "2b", 0, 0, 0.5], ["H", "8k", 0.4042, 0.9042, 0.1739]], "relaxed_in": "r²SCAN", "starting_structure": "a guess, made by putting other elements into a known structure and scaling its cell"}, "ground_state": {"method": "r²SCAN", "program": "dft", "energy_above_hull_meV_per_atom": 13, "magnetic_order": "none"}, "notes_on_the_results": {"notes": ["Two bands meet at the conduction bottom, to within 5 meV.", "Two bands meet at the valence top, to within 5 meV.", "HSE06 puts the valence top at Z, so the holes' masses may differ from these."], "on_the_method": {"known_error": "We have no test on bands as narrow as its holes', whose masses depend strongly on the functional, and whose real carriers often hop as small polarons."}}, "run_times": {"this_property": ["r²SCAN single point with band energies (18 atoms, 24 k-points, bands at 24 k-points): 14 s on 4 vCPUs (Intel Xeon).", "r²SCAN single point with band energies, 4 runs (18 atoms, 24 k-points): from 13 s to 25 s (both of those: bands at 320 k-points) on 16 vCPUs (Intel Xeon), summing to 70 s.", "BoltzTraP2, band interpolation and Boltzmann transport (18 atoms, 8 bands, 204 irreducible k-points): 7 s on 4 vCPUs (AMD EPYC).", "Together these used 20 vCPU-minutes."]}}